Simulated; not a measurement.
{"material": "R-3m Sb(0001) on Fm-3m LaN(100)", "family": "metals on semiconductors and insulators", "design": {"substrate": "LaN", "film": "Sb", "fit": 1}, "method": "One abrupt interface between two stoichiometric slabs in vacuum, at 0 K, with the film strained to the substrate. Indices are on the axes of each space group's standard setting. Each crystal was relaxed beforehand in r²SCAN+rVV10 in VASP. The learned potential PET-MAD ranked its faces and endings, and with D3 chose the arrangement, and but for magnetic metals and some other magnets set the film's thinning and inner displacements and each slab's far face, which DFT holds as they are. r²SCAN+rVV10 in our DFT code (PAW, 480 eV, dipole correction) relaxed up to 6 Å on each side of the interface, and the same atoms of each slab alone, for up to three pairs of endings. The values are those of the pair with the highest work of separation less the cost of its two cuts, which is the potential's less what the bare slabs gain in DFT. Band edges are those of the unstrained bulk crystals in HSE06, plus any spin–orbit shift from r²SCAN in VASP, lined up by the atoms' potentials in each slab's middle, and followed to the interface along any field there.", "check_against_measurements": {"summary": "The barriers were compared with published measurements on 249 pairs, whatever face was measured and with a pair's two barriers related by its measured gap, and were 0.45 eV off for electrons and 0.53 for holes (root mean square), with the largest misses on wide gaps. Their differences between two substrates under one metal beat predicting none, though for electrons only narrowly without the gaps of over 5 eV, but those between two metals on one substrate didn't: they were 0.44 eV off against 0.38, though 70% of those measured at 0.2 eV or more had the right sign. The works were compared with those of 62 pairs, mostly from liquid drops on ceramics or glass and then raised by 28% (the median by which the solid metals' calculated surface energies exceed their liquids' measured surface tensions), and were 0.76 J/m² too high on average, most of all on nitrides, SiC and diamond, and their differences were worse than predicting none (1.04 against 0.54 J/m²). The dipole is unchecked. Where two metals' barriers were calculated to differ by 0.65 eV or more, the measured difference was typically a third of that, so a ranking of metals is the calculation's, and may not hold in real contacts. The 25 electron barriers that were calculated at 0.6 eV or less, with 1.5 eV or more for holes, were 0.5 eV too low on average. About a fifth of the library was added after this comparison: most of its magnets, ordered alloys and semimetals, every crystal of over 24 atoms, and those with Pr, Nd or a noble gas. Eleven electron barriers with those metals, seven of them Cr's, were then 0.77 eV off, or 0.43 without Cr on BN, which was 2.2 eV too low. Three more were stopped unfinished.", "properties": {"electron barrier": {"bar": "missed, with an error in a change of substrate of 0.63 eV, against a bar of 0.40 and 1.31 for predicting no change", "least_change_taken_as_resolved": "0.65 eV"}, "hole barrier": {"bar": "missed, with an error in a change of substrate of 0.80 eV, against a bar of 0.40 and 1.71 for predicting no change", "least_change_taken_as_resolved": "0.8 eV"}}, "failed": {"a barrier's change between two metals on one substrate": "an error of 0.44 eV, against a bar of 0.40 and 0.38 for predicting no change", "work of separation": "an error in a change of 1.04 J/m², against a bar of 0.45 and 0.54 for predicting no change"}}, "known_limit": "Against measurements of liquid metals on crystals with a gap, this method's works of separation did worse than predicting no change. They are those of ideal, clean faces, and can be many times the measured ones, above all on diamond, SiC and nitrides. Our DFT code often warns that a k-mesh, which is shifted off Γ, lacks the crystal's symmetry. For 107 bulk crystals with that warning, the HSE06 gaps were within 0.1 eV of VASP's. Its effect on the slabs is untested.", "warnings": ["Nothing tests how far the two crystals would react in time, or whether this interface could be grown. Other faces, endings or oxygen contents can give very different values."], "caution": "Some of these results are doubtful; see the notes after them.", "substrate": {"formula": "LaN", "space_group": "Fm-3m", "lattice_lengths_A": [5.29, 5.29, 5.29], "face": "(100)", "cells_in_the_ending": 1, "outer_planes_before_relaxing": "LaN, LaN at 2.6 Å", "on_the_relaxed_bare_face": "each element's outermost atom lies at a depth of 0.0 Å for La and 0.2 Å for N", "hse06_gap_eV": 0.64, "r2scan_rvv10_gap_without_spin_orbit_coupling_eV": 0.13, "spin_orbit_coupling_included": true, "bare_ionisation_energy_eV": 3.42, "bare_electron_affinity_eV": 2.78}, "film": {"formula": "Sb", "space_group": "R-3m", "lattice_lengths_A": [4.33, 4.33, 11.337], "face": "(0001)", "cells_in_the_ending": 1, "outer_planes_before_relaxing": "Sb, Sb at 1.5 Å", "note": "The lattice lengths are the unstrained crystal's, and the bare levels the strained film's.", "bare_work_function_eV": 4.18}, "fit": "7 cells of Sb(0001) on 8 of LaN(100), with [10-10] along [011], in 111.9 Å² and 200 atoms; the film is strained by −0.2% and −1.3% in the plane and +1.0% along its normal", "values": {"electron_barrier_eV": -0.22, "hole_barrier_eV": 0.87, "work_of_separation_J_per_m2": 0.62, "shortest_distance_across_A": 2.15, "interface_dipole_eV": 1.62}, "standard_errors": {"electron_barrier_eV": 0.22, "hole_barrier_eV": 0.22, "interface_dipole_eV": 0.22}, "definitions": {"electron_barrier_eV": "The substrate's conduction edge less the Fermi level.", "hole_barrier_eV": "The Fermi level less the substrate's valence edge.", "work_of_separation_J_per_m2": "The energy to part the interface into two relaxed slabs, with the film still strained.", "shortest_distance_across_A": "The shortest distance between an atom of the substrate and one of the film.", "interface_dipole_eV": "How far joining raises the film's levels against the substrate's, from where a common vacuum level puts them.", "standard_errors": "Rough allowances for tied endings, a field in a slab, charge in r²SCAN's bands or a semimetal's gap on the k-mesh. They aren't statistical, and leave out the method's own error."}, "search": ["the learned potential PET-MAD, with D3's dispersion, relaxed 32 placings, and has a work of separation of 0.76 J/m² for this one", "LaN ends, before relaxing and in one cell of its face, in LaN, LaN at 2.6 Å", "Sb ends, before relaxing and in one cell of its face, in Sb, Sb at 1.5 Å"], "other_endings": [], "bonding": "shortest distance across 2.15 Å (Sb–N, the film's atom first); contacts within 1.17 times their covalent radii and 0.7 Å of both atoms' shortest: Sb–N 1.8 per nm² at 2.15 Å, Sb–La 9.8 per nm² at 3.46–3.84 Å", "structure": {"cell_A": [[-7.481, 0.0, 0.0], [-3.741, -14.962, 0.0], [0.0, 0.0, 50.4]], "symbols": "La N La N La N La N La N La N La N La N La N La N La N La N La N La N La N La N La N La N La N La N La N La N La N La N La N La N La N La N La N La N La N La N La N La N La N La N La N La N La N La N La N La N La N La N La N La N La N La N La N La N La N La N La N La N La N La N La N La N La N La N La N La N La N La N La N La N La N La N La N La N La N La N Sb Sb Sb Sb Sb Sb Sb Sb Sb Sb Sb Sb Sb Sb Sb Sb Sb Sb Sb Sb Sb Sb Sb Sb Sb Sb Sb Sb Sb Sb Sb Sb Sb Sb Sb Sb Sb Sb Sb Sb Sb Sb Sb Sb Sb Sb Sb Sb Sb Sb Sb Sb Sb Sb Sb Sb", "substrate_atoms": 144, "positions_from_the_learned_potential_A": [[-7.48, -11.22, 6.83], [-5.62, -9.36, 6.92], [-5.61, -9.35, 9.35], [-7.48, -11.22, 9.27], [-7.48, -11.22, 11.95], [-5.61, -9.35, 11.95], [-5.61, -9.35, 14.59], [-7.48, -11.22, 14.59], [-7.48, -11.22, 17.24], [-5.61, -9.35, 17.24], [-5.61, -9.35, 19.88], [-7.48, -11.22, 19.88], [-7.48, -11.22, 22.53], [-5.61, -9.35, 22.53], [-5.6, -9.35, 25.15], [-7.48, -11.21, 25.18], [-7.58, -11.33, 27.68], [-5.52, -9.27, 27.67], [-7.48, -7.48, 6.83], [-5.62, -5.62, 6.92], [-5.61, -5.61, 9.35], [-7.48, -7.48, 9.27], [-7.48, -7.48, 11.95], [-5.61, -5.61, 11.95], [-5.61, -5.61, 14.59], [-7.48, -7.48, 14.59], [-7.48, -7.48, 17.24], [-5.61, -5.61, 17.24], [-5.61, -5.61, 19.88], [-7.48, -7.48, 19.88], [-7.48, -7.48, 22.53], [-5.61, -5.61, 22.53], [-5.6, -5.62, 25.15], [-7.44, -7.48, 25.2], [-7.57, -7.5, 27.73], [-5.51, -5.68, 27.67], [-7.48, -3.74, 6.83], [-5.62, -1.88, 6.92], [-5.61, -1.87, 9.35], [-7.48, -3.74, 9.27], [-7.48, -3.74, 11.95], [-5.61, -1.87, 11.95], [-5.61, -1.87, 14.59], [-7.48, -3.74, 14.59], [-7.48, -3.74, 17.24], [-5.61, -1.87, 17.24], [-5.61, -1.87, 19.88], [-7.48, -3.74, 19.88], [-7.48, -3.74, 22.53], [-5.61, -1.87, 22.53], [-5.62, -1.88, 25.11], [-7.48, -3.75, 25.18], [-7.59, -3.65, 27.69], [-5.56, -1.93, 27.49], [-3.74, -11.22, 6.83], [-9.36, -9.36, 6.92], [-9.35, -9.35, 9.35], [-3.74, -11.22, 9.27], [-3.74, -11.22, 11.95], [-9.35, -9.35, 11.95], [-9.35, -9.35, 14.59], [-3.74, -11.22, 14.59], [-3.74, -11.22, 17.24], [-9.35, -9.35, 17.24], [-9.35, -9.35, 19.88], [-3.74, -11.22, 19.88], [-3.74, -11.22, 22.53], [-9.35, -9.35, 22.53], [-9.35, -9.37, 25.11], [-3.74, -11.21, 25.18], [-3.71, -11.33, 27.7], [-9.28, -9.35, 27.51], [-3.74, -7.48, 6.83], [-1.88, -5.62, 6.92], [-1.87, -5.61, 9.35], [-3.74, -7.48, 9.27], [-3.74, -7.48, 11.95], [-1.87, -5.61, 11.95], [-1.87, -5.61, 14.59], [-3.74, -7.48, 14.59], [-3.74, -7.48, 17.24], [-1.87, -5.61, 17.24], [-1.87, -5.61, 19.88], [-3.74, -7.48, 19.88], [-3.74, -7.48, 22.53], [-1.87, -5.61, 22.53], [-1.87, -5.6, 25.11], [-3.76, -7.48, 25.21], [-3.62, -7.48, 27.72], [-1.82, -5.56, 27.51], [-3.74, -3.74, 6.83], [-1.88, -1.88, 6.92], [-1.87, -1.87, 9.35], [-3.74, -3.74, 9.27], [-3.74, -3.74, 11.95], [-1.87, -1.87, 11.95], [-1.87, -1.87, 14.59], [-3.74, -3.74, 14.59], [-3.74, -3.74, 17.24], [-1.87, -1.87, 17.24], [-1.87, -1.87, 19.88], [-3.74, -3.74, 19.88], [-3.74, -3.74, 22.53], [-1.87, -1.87, 22.53], [-1.89, -1.84, 25.09], [-3.75, -3.76, 25.18], [-3.7, -3.65, 27.7], [-1.83, -1.79, 27.49], [-7.48, -14.96, 6.83], [-5.62, -13.1, 6.92], [-5.61, -13.09, 9.35], [-7.48, -14.96, 9.27], [-7.48, -14.96, 11.95], [-5.61, -13.09, 11.95], [-5.61, -13.09, 14.59], [-3.74, 0.0, 14.59], [-3.74, 0.0, 17.24], [-5.61, -13.09, 17.24], [-5.61, -13.09, 19.88], [-3.74, 0.0, 19.88], [-3.74, 0.0, 22.53], [-5.61, -13.09, 22.53], [-5.62, -13.09, 25.11], [-3.75, -0.0, 25.17], [-3.78, -0.01, 27.7], [-5.56, -12.98, 27.49], [-11.22, -14.96, 6.83], [-9.36, -13.1, 6.92], [-9.35, -13.09, 9.35], [-3.74, -14.96, 9.27], [-11.22, -14.96, 11.95], [-9.35, -13.09, 11.95], [-9.35, -13.09, 14.59], [0.0, 0.0, 14.59], [0.0, 0.0, 17.24], [-9.35, -13.09, 17.24], [-9.35, -13.09, 19.88], [-7.48, 0.0, 19.88], [0.0, 0.0, 22.53], [-9.35, -13.09, 22.53], [-9.37, -13.13, 25.08], [-3.75, -14.96, 25.17], [-0.03, -0.01, 27.7], [-9.32, -13.17, 27.49], [-8.08, -5.33, 43.57], [-9.33, -7.46, 42.06], [-3.11, -5.33, 39.72], [-4.36, -7.47, 38.21], [-1.87, -7.47, 35.93], [-3.02, -5.34, 34.35], [-8.17, -5.32, 32.25], [-9.26, -7.46, 30.7], [-4.34, -7.46, 43.57], [-5.59, -9.6, 42.06], [-6.85, -7.47, 39.72], [-8.11, -9.61, 38.21], [-5.61, -9.61, 35.93], [-6.84, -7.47, 34.45], [-4.59, -7.48, 31.46], [-5.67, -9.61, 29.79], [-4.34, -11.74, 43.57], [-5.59, -13.88, 42.06], [-6.85, -11.74, 39.72], [-8.11, -13.88, 38.21], [-5.61, -13.88, 35.93], [-6.84, -11.74, 34.44], [-4.41, -11.73, 32.09], [-5.63, -13.94, 30.66], [-8.08, -9.6, 43.57], [-9.33, -11.74, 42.06], [-3.11, -9.6, 39.72], [-4.36, -11.74, 38.21], [-9.35, -11.74, 35.93], [-3.01, -9.6, 34.35], [-8.17, -9.6, 32.25], [-9.35, -11.71, 30.73], [-0.6, -1.05, 43.57], [-1.85, -3.19, 42.06], [-3.11, -1.05, 39.72], [-4.36, -3.19, 38.21], [-1.87, -3.19, 35.93], [-3.17, -1.13, 34.37], [-0.64, -1.05, 32.23], [-1.86, -3.21, 30.73], [-8.08, -13.88, 43.57], [-5.59, -1.05, 42.06], [-10.59, -13.88, 39.72], [-0.62, -1.06, 38.21], [-5.61, -1.06, 35.93], [-10.66, -13.8, 34.36], [-8.11, -13.87, 32.23], [-5.63, -0.99, 30.67], [-4.34, -3.19, 43.57], [-5.59, -5.33, 42.06], [-6.85, -3.19, 39.72], [-8.11, -5.33, 38.21], [-5.61, -5.33, 35.93], [-6.84, -3.19, 34.44], [-4.42, -3.21, 32.07], [-5.67, -5.35, 29.8]], "relaxed_positions_A": [[-7.48, -11.22, 6.83], [-5.62, -9.36, 6.92], [-5.61, -9.35, 9.35], [-7.48, -11.22, 9.27], [-7.48, -11.22, 11.95], [-5.61, -9.35, 11.95], [-5.61, -9.35, 14.59], [-7.48, -11.22, 14.59], [-7.48, -11.22, 17.24], [-5.61, -9.35, 17.24], [-5.61, -9.35, 19.88], [-7.48, -11.22, 19.88], [-7.48, -11.22, 22.53], [-5.61, -9.35, 22.53], [-5.6, -9.35, 25.25], [-7.48, -11.22, 25.28], [-7.58, -11.34, 27.77], [-5.46, -9.26, 27.8], [-7.48, -7.48, 6.83], [-5.62, -5.62, 6.92], [-5.61, -5.61, 9.35], [-7.48, -7.48, 9.27], [-7.48, -7.48, 11.95], [-5.61, -5.61, 11.95], [-5.61, -5.61, 14.59], [-7.48, -7.48, 14.59], [-7.48, -7.48, 17.24], [-5.61, -5.61, 17.24], [-5.61, -5.61, 19.88], [-7.48, -7.48, 19.88], [-7.48, -7.48, 22.53], [-5.61, -5.61, 22.53], [-5.6, -5.62, 25.25], [-7.42, -7.48, 25.28], [-7.58, -7.48, 27.81], [-5.46, -5.68, 27.8], [-7.48, -3.74, 6.83], [-5.62, -1.88, 6.92], [-5.61, -1.87, 9.35], [-7.48, -3.74, 9.27], [-7.48, -3.74, 11.95], [-5.61, -1.87, 11.95], [-5.61, -1.87, 14.59], [-7.48, -3.74, 14.59], [-7.48, -3.74, 17.24], [-5.61, -1.87, 17.24], [-5.61, -1.87, 19.88], [-7.48, -3.74, 19.88], [-7.48, -3.74, 22.53], [-5.61, -1.87, 22.53], [-5.64, -1.88, 25.18], [-7.48, -3.75, 25.28], [-7.59, -3.63, 27.77], [-5.46, -1.94, 27.55], [-3.74, -11.22, 6.83], [-9.36, -9.36, 6.92], [-9.35, -9.35, 9.35], [-3.74, -11.22, 9.27], [-3.74, -11.22, 11.95], [-9.35, -9.35, 11.95], [-9.35, -9.35, 14.59], [-3.74, -11.22, 14.59], [-3.74, -11.22, 17.24], [-9.35, -9.35, 17.24], [-9.35, -9.35, 19.88], [-3.74, -11.22, 19.88], [-3.74, -11.22, 22.53], [-9.35, -9.35, 22.53], [-9.34, -9.37, 25.18], [-3.74, -11.19, 25.26], [-3.69, -11.32, 27.79], [-9.24, -9.35, 27.55], [-3.74, -7.48, 6.83], [-1.88, -5.62, 6.92], [-1.87, -5.61, 9.35], [-3.74, -7.48, 9.27], [-3.74, -7.48, 11.95], [-1.87, -5.61, 11.95], [-1.87, -5.61, 14.59], [-3.74, -7.48, 14.59], [-3.74, -7.48, 17.24], [-1.87, -5.61, 17.24], [-1.87, -5.61, 19.88], [-3.74, -7.48, 19.88], [-3.74, -7.48, 22.53], [-1.87, -5.61, 22.53], [-1.86, -5.59, 25.18], [-3.78, -7.48, 25.3], [-3.61, -7.48, 27.83], [-1.75, -5.58, 27.55], [-3.74, -3.74, 6.83], [-1.88, -1.88, 6.92], [-1.87, -1.87, 9.35], [-3.74, -3.74, 9.27], [-3.74, -3.74, 11.95], [-1.87, -1.87, 11.95], [-1.87, -1.87, 14.59], [-3.74, -3.74, 14.59], [-3.74, -3.74, 17.24], [-1.87, -1.87, 17.24], [-1.87, -1.87, 19.88], [-3.74, -3.74, 19.88], [-3.74, -3.74, 22.53], [-1.87, -1.87, 22.53], [-1.9, -1.83, 25.15], [-3.75, -3.77, 25.27], [-3.7, -3.65, 27.79], [-1.79, -1.81, 27.54], [-7.48, -14.96, 6.83], [-5.62, -13.1, 6.92], [-5.61, -13.09, 9.35], [-7.48, -14.96, 9.27], [-7.48, -14.96, 11.95], [-5.61, -13.09, 11.95], [-5.61, -13.09, 14.59], [-3.74, 0.0, 14.59], [-3.74, 0.0, 17.24], [-5.61, -13.09, 17.24], [-5.61, -13.09, 19.88], [-3.74, 0.0, 19.88], [-3.74, 0.0, 22.53], [-5.61, -13.09, 22.53], [-5.64, -13.08, 25.18], [-3.76, -0.0, 25.25], [-3.85, -0.04, 27.8], [-5.47, -12.99, 27.55], [-11.22, -14.96, 6.83], [-9.36, -13.1, 6.92], [-9.35, -13.09, 9.35], [-3.74, -14.96, 9.27], [-11.22, -14.96, 11.95], [-9.35, -13.09, 11.95], [-9.35, -13.09, 14.59], [0.0, 0.0, 14.59], [0.0, 0.0, 17.24], [-9.35, -13.09, 17.24], [-9.35, -13.09, 19.88], [-7.48, 0.0, 19.88], [0.0, 0.0, 22.53], [-9.35, -13.09, 22.53], [-9.38, -13.13, 25.15], [-3.77, -14.96, 25.25], [-0.11, 0.03, 27.79], [-9.27, -13.15, 27.54], [-8.12, -5.33, 43.71], [-9.37, -7.47, 42.19], [-3.15, -5.34, 39.85], [-4.4, -7.47, 38.35], [-1.91, -7.47, 36.06], [-3.05, -5.33, 34.47], [-8.17, -5.34, 32.39], [-9.27, -7.46, 30.83], [-4.38, -7.47, 43.71], [-5.63, -9.61, 42.19], [-6.89, -7.47, 39.85], [-8.14, -9.61, 38.35], [-5.65, -9.61, 36.06], [-6.89, -7.47, 34.59], [-4.6, -7.48, 31.54], [-5.69, -9.61, 29.91], [-4.38, -11.75, 43.71], [-5.63, -13.88, 42.19], [-6.89, -11.75, 39.85], [-8.14, -13.89, 38.35], [-5.65, -13.89, 36.06], [-6.87, -11.75, 34.57], [-4.48, -11.7, 32.22], [-5.66, -13.94, 30.83], [-8.12, -9.61, 43.71], [-9.37, -11.75, 42.19], [-3.15, -9.61, 39.85], [-4.4, -11.75, 38.35], [-9.39, -11.75, 36.06], [-3.06, -9.62, 34.47], [-8.17, -9.58, 32.37], [-9.39, -11.7, 30.9], [-0.64, -1.06, 43.71], [-1.89, -3.2, 42.19], [-3.15, -1.06, 39.85], [-4.4, -3.2, 38.35], [-1.91, -3.2, 36.06], [-3.2, -1.13, 34.49], [-0.68, -1.08, 32.38], [-1.9, -3.23, 30.89], [-8.12, -13.88, 43.71], [-5.63, -1.06, 42.19], [-10.63, -13.89, 39.85], [-0.66, -1.06, 38.35], [-5.65, -1.06, 36.06], [-10.68, -13.82, 34.49], [-8.16, -13.85, 32.38], [-5.66, -0.99, 30.83], [-4.38, -3.2, 43.71], [-5.63, -5.33, 42.19], [-6.89, -3.2, 39.85], [-8.14, -5.34, 38.35], [-5.65, -5.34, 36.06], [-6.87, -3.2, 34.58], [-4.48, -3.23, 32.21], [-5.7, -5.35, 29.91]], "largest_force_eV_per_A": 0.049}, "notes_on_the_results": {"warnings": ["The Fermi level has reached r²SCAN's own conduction band, whose carriers hold it back, so the barriers are less sure. The edges are read just behind the relaxed atoms.", "A negative barrier's size isn't reliable, since the edges were corrected after the charge had settled, and the k-mesh misses the band's extremum. It means that there is little or no barrier, and that the other is about the gap.", "Sb has few states at its Fermi level, which its faces, strain or doping can therefore move, and it's calculated without spin–orbit coupling."]}, "run_times": ["structure search with the learned potential PET-MAD and D3 (200 atoms): 308 s on 16 vCPUs (AMD EPYC).", "r²SCAN+rVV10 potentials and edges of a bulk crystal in our DFT code (2 atoms): 3 s on 16 vCPUs (AMD EPYC).", "HSE06 band edges of a bulk crystal in our DFT code (2 atoms): 4 s on 16 vCPUs (AMD EPYC).", "r²SCAN+rVV10 relaxation of a slab in our DFT code, 3 runs (56 to 200 atoms): 70 to 1,264 s each on 16 vCPUs (AMD EPYC, Intel Xeon).", "r²SCAN+rVV10 single point of a slab in our DFT code, 2 runs (144 to 200 atoms): 355 to 849 s each on 60 vCPUs (AMD EPYC, Intel Xeon).", "r²SCAN+rVV10 single point of a slab in our DFT code (56 atoms): 161 s on 16 vCPUs (AMD EPYC)."]}